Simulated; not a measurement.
{"property": "migration barrier, by several methods", "host": "SiGe", "host_structure": "ordered zinc-blende", "defect": "interstitial Pd", "charge": 0, "unpaired_electrons": 0, "definition": "The highest point of the lowest path that was found on which the guest can travel without end in at least one direction, counted from the defect's lowest form (a form is a relaxed local minimum), at a fixed charge and spin. As for diffusion in equilibrium, the path needn't pass through that form, though a guest that starts there has to get out of it first. The guest may take a host atom's site while that atom stays beside it (within 3.3 Å for the lowest form, unless the path has a lower one, and about 4.7 Å on the way, or 0.3 Å more in the larger cell). It leaves out the energy to form the defect, and any trapping at others. That path is r²SCAN's, for travel in all three dimensions. A rough first look in r²SCAN tried the charges +2, +1 and 0, and set aside +2 and +1, for which it had no lowest form that held its carriers. This one was taken as the only one left. It needn't be the stable one at a given Fermi level.", "in_every_method": "The structures are r²SCAN's, in fixed supercells on the host's r²SCAN lattice, and the other methods' values are at those. A method shares the doubts of those that it builds on. There is no zero-point, thermal or spin–orbit term, and the two functionals have no added dispersion term. The values are for supercells with no spin polarisation, and a state with opposite moments on two parts of the defect can be lower.", "check_against_measurements": "The measured barriers were of guests and vacancies, mostly in silicon, all under 2.1 eV, and none of a halogen. RPA+ and CCSD(T) came no nearer than r²SCAN. The search can miss a lower form or path, which no later method would mend, and a measured barrier can include trapping or be along a harder direction.", "methods": [{"method": "r²SCAN", "program": "dft", "how": "Plane-wave PAW DFT, on the host's r²SCAN lattice, with the supercell fixed and all atoms free. Forms were relaxed from many starts and joined by climbing-image elastic bands, in r²SCAN at 420 eV, in 64 sites with 2×2×2 k-points. The search then went on from its low forms and hops in 216 sites with one mean-value k-point. In all it took 36 relaxations and 8 bands in r²SCAN. r²SCAN's barrier is from single points on the deciding structures, at 520 eV with 2×2×2 k-points. Those runs were made earlier, and aren't among the times below.", "known_error": "It missed 20 measured barriers in covalent semiconductors by 0.11 eV on average (at worst 0.75 too low).", "barrier_eV": 0.32}, {"method": "HSE06", "program": "dft", "how": "r²SCAN's value, plus the change from r²SCAN to HSE06 in self-consistent single points, in 64 sites at 520 eV with 2×2×2 k-points.", "known_error": "It missed 20 measured barriers in covalent semiconductors by 0.14 eV on average (at worst 0.76 too low).", "barrier_eV": 0.3}, {"method": "RPA+ on r²SCAN's orbitals", "program": "dft", "how": "r²SCAN's value, plus the change from r²SCAN to exact exchange with random-phase correlation and a local short-range correction, evaluated once on r²SCAN's orbitals. That is for the whole cell of 64 sites at 500 eV, without the cores' correlation, at the one k-point (½, ½, 0).", "known_error": "It missed 19 measured barriers in covalent semiconductors by 0.11 eV on average (at worst 0.78 too low). Another k-point moved its change by up to 0.24 eV in a test with a small gap, and by 0.03 or less in four others.", "barrier_eV": 0.25, "each_run_with_its_scf": ["14.8 minutes on 32 vCPUs, with 18 GiB", "16.2 minutes on 32 vCPUs, with 18 GiB"]}, {"method": "RPA+ on HSE06's orbitals", "program": "dft", "how": "HSE06's value, plus the change from HSE06 to exact exchange with random-phase correlation and a local short-range correction, evaluated once on HSE06's orbitals. That is for the whole cell of 64 sites at 500 eV, without the cores' correlation, at the one k-point (½, ½, 0).", "known_error": "It missed 20 measured barriers in covalent semiconductors by 0.11 eV on average (at worst 0.77 too low). Other k-points moved its change by up to 0.05 eV in five hops in Si and Ge.", "barrier_eV": 0.26, "each_run_with_its_scf": ["20.6 minutes on 32 vCPUs, with 24 GiB", "20.5 minutes on 32 vCPUs, with 24 GiB"]}, {"method": "CCSD(T) embedded in RPA+", "program": "dft", "how": "The value in RPA+ on HSE06's orbitals, plus the change when coupled cluster with singles, doubles and perturbative triples replaces it for a region around the defect, in the same cell and at the same k-point. It keeps about 8 to 11 virtual natural orbitals for each occupied one, with an MP2 correction for more. The rest of the crystal stays in RPA+.", "known_error": "It missed 20 measured barriers in covalent semiconductors by 0.11 eV on average (at worst 0.73 too low). A larger region or more virtual orbitals moved it by up to 0.03 eV in five simple closed-shell hops.", "why_null": "It wasn't run, since a region of whole shells, with all the nearest neighbours of the atoms that change, would have over about 48 occupied orbitals, the limit that was set for these machines' memory.", "barrier_eV": null}], "structures": {"about": "r²SCAN's places in the smaller cell, in Å, of the atoms near the change, at the minimum and then at the saddle, where like atoms are paired by nearness. The saddle needn't lie beside the minimum, so the arrows needn't show a single hop, and an atom's periodic image may be nearer to the guest than the place that is shown.", "unit_cell_ang": [[5.545, 0.0, 0.0], [0.0, 5.545, 0.0], [0.0, 0.0, 5.545]], "supercell_ang": [[0.0, 0.0, 11.09], [11.09, 0.0, 0.0], [0.0, 11.09, 0.0]], "atoms": ["Pd 0.00 0.00 0.00 → -1.38 1.38 1.16", "Si -1.42 1.42 -1.43 → -1.38 1.38 -1.39", "Si -1.42 -1.43 1.42 → -1.40 -1.40 1.37", "Ge -2.81 0.00 0.00 → -2.88 -0.13 -0.10", "Si 1.43 1.42 1.42 → 1.40 1.41 1.37", "Si 1.43 -1.43 -1.43 → 1.39 -1.39 -1.39", "Ge 0.01 2.81 0.00 → 0.13 2.88 -0.09", "Ge -2.77 2.77 2.77 → -2.79 2.80 2.82", "Ge 0.01 -0.01 2.81 → 0.04 -0.03 2.82", "Si -4.16 1.39 1.39 → -4.16 1.36 1.37", "Si -1.39 4.16 1.39 → -1.35 4.16 1.37", "Ge 0.01 0.00 -2.82 → 0.01 0.00 -2.77", "Ge 0.01 -2.82 0.00 → 0.01 -2.77 0.00", "Ge 2.82 0.00 0.00 → 2.77 0.00 0.00", "Si -1.39 1.39 4.16 → -1.38 1.38 4.19"]}, "run_times": ["r²SCAN single point, in the DFT code, 2 runs (65 atoms): 20 to 28 s each on 16 vCPUs (AMD EPYC).", "HSE06 single point, in the DFT code, 2 runs (65 atoms): 130 to 132 s each on 16 vCPUs (AMD EPYC).", "RPA+ single point on r²SCAN's orbitals, in the DFT code, 2 runs (65 atoms): 891 to 972 s each on 32 vCPUs (AMD EPYC).", "RPA+ single point on HSE06's orbitals, in the DFT code, 2 runs (65 atoms): 1,233 to 1,235 s each on 32 vCPUs (AMD EPYC)."]}